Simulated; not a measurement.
{"title": "Electromigration barriers: the divacancy in Ru2Al3", "crystal": {"formula": "Ru2Al3", "structure": "Os2Al3 type", "space group": "I4/mmm (139)", "r²SCAN conventional cell's edges in Å, and its angles": [3.077, 3.077, 14.286, 90.0, 90.0, 90.0]}, "method": "Plane-wave PAW DFT in our DFT code, in a periodic cell of 125 sites, at the perfect crystal's lattice at 0 K, with no spin–orbit coupling or zero-point energy. The learned potential PET-MAD proposed the starting structures, and gives none of the values. Structures and vibrations are r²SCAN's, without spin, with 0.25 eV of Gaussian smearing and k-points about 0.24 Å⁻¹ apart. Energies are single points on an interpolated mesh that is three times as fine, extrapolated from 0.15 eV of smearing to none, each with a search for lower electronic and magnetic states at 0.41 Å⁻¹. PBEsol and RPBE take those structures, scaled to their own volumes of the crystal. The smooth cutoff's middle is 450 eV in r²SCAN and 360 eV in the others. Each energy is corrected to zero pressure, by r²SCAN's stress and bulk modulus. The vibrations of form 3, the saddle of hop 9 and the saddle of hop 11 were run separately, in 24 minutes on an H100, and aren't among its listed runs.", "lab_check": "This method missed its lab check. The main method differed from the measured values of 12 energies of vacancies' formation and migration by 12% on average; 5 elements' activation energies of self-diffusion by 3% on average; 5 elements' diffusion coefficients at high temperatures by a factor of 6.9 on average (all too low); 7 tracers' activation energies in compounds by 27% on average (5 too high); and 4 tracers' diffusion coefficients in compounds by a factor of 110 on average (all too low). Those are in Al, Co, Cu, Mo, MoSi2, Ni2Si, Ni3Al, NiAl, TiAl and W, and we found no firm value for Ru, Rh or Ir. Only the compounds' tracers were outside our limits. Compounds were taken as exactly stoichiometric, though a slight excess of one element can move their energies by more than these misses.", "our_tests": "In r²SCAN, in five or six crystals of high symmetry, cells of over twice the size moved 24 single defects' formation energies by 2% on average (0.13 eV at most), and 10 vacancies' barriers by 2% (0.08 eV). One of those cells' 9 searches for an interstitial missed its lowest form, by 0.2 eV. Denser k-points moved such energies by under 1% on average, and prefactors by up to threefold. A second search, on another potential, repeated 20 of 20 defects' barriers, and VASP's single points differed on 13 by under 1% on average (0.04 eV at most). A search can still miss a lower form or route. ", "about": "As this defect travels it carries 1 Al atom the other way and 1 Ru atom the other way. A migration barrier is the highest saddle of the lowest route found on which the defect advances without end, over the lowest form that has the same atoms, which needn't lie on that route. How much it carries depends on its number too, so the activation energy adds its formation energy, with atoms taken from or given to the bulk. That is an effective energy at 300 °C, with the chemical potentials that the bulk's single defects set at the exact composition. Rates are from classical harmonic transition-state theory, with the forms in equilibrium with each other, and are poor for barriers under about 0.15 eV. All methods use r²SCAN's vibrations of all the free atoms, in which any mode under 1.0 THz counts as that, but for a saddle's unstable one. Diffusion is that of a walk on the listed hops. A hop with no prefactor of its own takes that of r²SCAN's limiting one, and a form with no vibrations of its own takes the entropy of r²SCAN's lowest. The walk's count of parallel paths can be threefold off. The temperatures stand for a working chip, an accelerated test and the hottest step in making its wiring, at zero pressure. The current's force isn't calculated here. Lengths are in Å, volumes in Å³, charges in e and moments in μB. Bader charges are rough, and are left out where the program found their basins unstable.", "search": {"about": "The potential tried hops of near atoms of either element into an empty site, and of two in a chain where one alone fell back. The defect had to stay within about 5 Å across, with at most three further misplaced atoms or empty sites. It sought no saddle over 7 eV. r²SCAN screened the likely hops by single points, and refined the lowest routes by climbing-image elastic bands.", "on the potential": {"forms": 373, "elastic bands": 580}, "in r²SCAN": {"single points": 47, "relaxations": 12, "elastic bands": 13}}, "effective formation energy of its lowest form, eV": {"r²SCAN": 3.64, "PBEsol": 3.58, "RPBE": 3.22, "spread": "0.42 eV, or 12% of their mean size"}, "binding energy of form 1 against its parts far apart (Al vacancy and Ru vacancy), in eV, positive if bound": {"r²SCAN": 0.8, "PBEsol": 0.68, "RPBE": 0.66}, "supercell": [[-7.6927, -7.6927, -7.143], [-7.6927, 7.6927, -7.143], [7.6927, -7.6927, -7.143]], "perfect crystal, in r²SCAN": {"Al": {"mean Bader charge": 1.98, "mean Bader volume": 5.53}, "Ru": {"mean Bader charge": -2.96, "mean Bader volume": 25.5}}, "forms, with energies over each method's lowest": [{"form": 1, "energy, eV": {"r²SCAN": 0.0, "PBEsol": 0.0, "RPBE": 0.0}, "in r²SCAN": {"parts": [{"part": "Al vacancy", "site's multiplicity and symmetry": "4, 4mm", "neighbours": {"Ru": "4 at 2.46", "Al": "4 at 2.63, 1 at 2.75, 4 at 3.06"}, "neighbours in the perfect cell": {"Ru": "4 at 2.51, 1 at 2.86", "Al": "4 at 2.70, 1 at 2.77, 4 at 3.08"}, "neighbours' mean Bader charges": {"Ru": -2.58, "Al": 1.87}}, {"part": "Ru vacancy", "neighbours": {"Al": "4 at 2.48, 4 at 2.69", "Ru": "1 at 3.01, 4 at 3.03"}, "neighbours in the perfect cell": {"Al": "4 at 2.51, 4 at 2.65, 1 at 2.86", "Ru": "1 at 3.02, 4 at 3.08"}, "neighbours' mean Bader charges": {"Al": 1.85, "Ru": -3.13}}], "the parts' distances from each other": [2.86], "structure": {"elements, in order": "Al74Ru49", "positions": [[-3.0774, -9.2314, -14.3059], [-3.077, -9.2311, -11.5192], [-6.1304, -6.178, -14.3026], [-6.1292, -6.1793, -17.0556], [-6.1697, -6.1387, -11.5162], [-4.6465, -7.6616, -7.1539], [-4.6273, -7.6808, -9.9197], [-12.267, -0.041, -11.4813], [-3.0772, -6.1467, -14.2852], [-3.077, -6.1714, -17.0557], [-3.0771, -6.1506, -11.5174], [-1.5076, -7.6614, -7.1538], [-1.5268, -7.6809, -9.9196], [-9.2729, -0.0411, -11.4811], [1.5307, -7.6799, -7.1433], [1.5359, -7.6962, -9.9132], [-6.1594, -0.001, -11.512], [4.6156, -7.6862, -7.1475], [4.6156, -7.6954, -9.9165], [-3.0771, 0.0035, -11.5205], [-9.2003, -3.1082, -14.2969], [-9.2195, -3.0888, -17.0626], [-9.273, -3.0356, -11.4809], [-7.7166, -4.5918, -7.1596], [-7.7178, -4.5905, -9.9126], [0.0153, -12.3237, -11.5161], [-6.1622, -3.0899, -14.2864], [-6.157, -3.0736, -17.0563], [-6.1595, -3.0761, -11.512], [-4.6287, -4.6235, -7.1435], [-4.6124, -4.6183, -9.9134], [-4.615, -4.6205, -4.369], [-3.0771, -3.0838, -14.2905], [-3.077, -3.0746, -17.0596], [-3.0771, -3.0807, -11.5205], [-1.5255, -4.6236, -7.1434], [-1.5417, -4.6183, -9.9133], [-1.539, -4.6207, -4.369], [1.5624, -4.5919, -7.1594], [1.5635, -4.5906, -9.9126], [1.5231, -4.6311, -4.3731], [4.6156, -4.6227, -7.1423], [4.6157, -4.598, -9.9126], [4.6156, -4.6191, -4.3743], [-7.6861, -1.5385, -7.1426], [-7.7112, -1.5384, -9.9122], [0.0034, -9.2312, -11.5174], [-4.6221, -1.5387, -7.1475], [-4.613, -1.5386, -9.9166], [-4.619, -1.5387, -4.3775], [-1.532, -1.5386, -7.1475], [-1.5413, -1.5386, -9.9165], [-1.535, -1.5386, -4.3775], [1.5321, -1.5385, -7.1427], [1.5569, -1.5385, -9.9122], [1.5351, -1.5384, -4.3745], [-7.7163, 1.5148, -7.1593], [-7.7177, 1.5134, -9.9124], [0.0155, -6.1389, -11.5161], [-4.6286, 1.5465, -7.1433], [-4.6124, 1.5413, -9.9133], [-4.6149, 1.5435, -4.3689], [-1.5256, 1.5465, -7.1435], [-1.5419, 1.5412, -9.9133], [-1.5392, 1.5436, -4.369], [0.0078, 0.0128, -0.0004], [0.0027, -0.0034, -2.7703], [0.005, -0.001, -11.5119], [-7.6846, 4.6028, -7.1433], [-7.6898, 4.6191, -9.9133], [0.0052, -3.076, -11.5119], [-4.6467, 4.5846, -7.1538], [-4.6274, 4.6039, -9.9197], [-4.5743, 4.6568, -4.3379], [-3.0771, -9.2312, -8.6462], [-6.14, -6.1685, -19.91], [-6.1672, -6.1412, -8.6665], [-4.619, -7.6892, -12.7593], [-4.5789, -7.7285, -15.8099], [-10.77, 1.4958, -12.7597], [-3.0771, -6.1659, -8.6372], [-1.5351, -7.6893, -12.7592], [-9.2681, -0.0359, -8.6664], [1.5404, -7.6886, -12.7759], [-6.1539, -0.0032, -8.6654], [-3.0771, 0.0033, -5.6319], [-3.0772, 0.0016, -8.6516], [-1.5352, -10.7731, -12.7591], [-9.2679, -3.0411, -8.6665], [-7.7071, -4.6011, -12.767], [-7.6798, -4.6285, -15.8095], [1.5402, -10.7741, -12.776], [-6.1539, -3.0738, -8.6656], [-4.6201, -4.6137, -12.776], [-4.6125, -4.6153, -15.8086], [-3.077, -3.0804, -5.6319], [-3.0771, -3.0788, -8.6516], [-1.5341, -4.6138, -12.7759], [-9.2342, 3.0774, -8.6653], [1.5529, -4.6012, -12.7668], [-6.1671, 3.0642, -8.6664], [-3.0771, 3.1201, -5.6166], [-3.0772, 3.089, -8.6371], [-7.7364, -1.5385, -12.7595], [-0.012, -9.2312, -8.6369], [-4.619, -1.5386, -12.7749], [3.0756, -9.2314, -8.6517], [-1.5353, -1.5386, -12.7749], [-1.5369, -1.5387, -1.5087], [1.5818, -1.5384, -12.7597], [1.5506, -1.5385, -1.4941], [-7.7069, 1.5241, -12.767], [0.0131, -6.1413, -8.6664], [-4.6198, 1.5367, -12.7759], [3.0803, -6.1545, -8.6656], [-1.5342, 1.5367, -12.776], [-1.5417, 1.5381, -1.5226], [-0.0018, 0.0043, -5.633], [-0.0004, -0.0033, -8.6656], [-0.0016, -3.0814, -5.633], [-0.0003, -3.0739, -8.6654], [3.0738, -3.0803, -5.6161], [3.1135, -3.0413, -8.6666]]}}}, {"form": 2, "energy, eV": {"r²SCAN": 0.28, "PBEsol": 0.25, "RPBE": 0.24}, "in r²SCAN": {"parts": [{"part": "Al vacancy", "site's multiplicity and symmetry": "4, 4mm"}, "Ru vacancy"], "the parts' distances from each other": [2.51]}}, {"form": 3, "energy, eV": {"r²SCAN": 0.39, "PBEsol": 0.17, "RPBE": 0.2}, "in r²SCAN": {"parts": ["Ru vacancy", "Ru vacancy", {"part": "Ru on Al's site", "site's multiplicity and symmetry": "4, 4mm"}], "the parts' distances from each other, from an antisite's lattice site": [3.08, 2.51, 2.51], "its vibrations' entropy over form 1's, with thermal expansion, in k": 0.6}}, {"form": 4, "energy, eV": {"r²SCAN": 0.67, "PBEsol": 0.42, "RPBE": 0.45}, "in r²SCAN": {"parts": ["Ru vacancy", "Ru vacancy", {"part": "Ru on Al's site", "site's multiplicity and symmetry": "4, 4mm"}], "the parts' distances from each other, from an antisite's lattice site": [4.66, 2.86, 2.51]}}, {"form": 5, "energy, eV": {"r²SCAN": 0.72, "PBEsol": 0.62, "RPBE": 0.6}, "in r²SCAN": {"parts": [{"part": "Al vacancy", "site's multiplicity and symmetry": "4, 4mm"}, "Ru vacancy"], "the parts' distances from each other": [4.8]}}, {"form": 6, "energy, eV": {"r²SCAN": 1.43, "PBEsol": 1.43, "RPBE": 1.31}, "in r²SCAN": {"parts": [{"part": "Al vacancy", "site's multiplicity and symmetry": "4, 4mm"}, {"part": "Al vacancy", "site's multiplicity and symmetry": "4, 4mm"}, "Al on Ru's site"], "the parts' distances from each other, from an antisite's lattice site": [2.7, 2.86, 2.51]}}, {"form": 7, "energy, eV": {"r²SCAN": 1.59, "PBEsol": 1.43, "RPBE": 1.37}, "in r²SCAN": {"parts": [{"part": "Al vacancy", "site's multiplicity and symmetry": "4, 4mm"}, "Ru vacancy", "Al on Ru's site", {"part": "Ru on Al's site", "site's multiplicity and symmetry": "4, 4mm"}], "the parts' distances from each other, from an antisite's lattice site": [2.86, 2.51, 2.7, 4.66, 2.51, 2.86], "other atoms far off any site, with that distance": [["Ru", 0.61]]}}, {"form": 8, "energy, eV": {"r²SCAN": 1.68, "PBEsol": 1.64, "RPBE": 1.49}, "in r²SCAN": {"parts": [{"part": "Al vacancy", "site's multiplicity and symmetry": "2, 4/mmm"}, "Ru vacancy"], "the parts' distances from each other": [2.65]}}, {"form": 9, "energy, eV": {"r²SCAN": 1.92, "PBEsol": 1.79, "RPBE": 1.7}, "in r²SCAN": {"parts": [{"part": "Al vacancy", "site's multiplicity and symmetry": "4, 4mm"}, "Ru vacancy", "Al on Ru's site", {"part": "Ru on Al's site", "site's multiplicity and symmetry": "4, 4mm"}], "the parts' distances from each other, from an antisite's lattice site": [2.51, 2.86, 2.7, 4.66, 2.86, 2.51]}}], "hops, with energies likewise": [{"hop": 1, "from form": 2, "to form": 2, "moves": ["Al goes 3.01 Å along about ⟨010⟩, from Al's site to Al's site"], "saddle, eV": {"r²SCAN": 1.14, "PBEsol": 0.93, "RPBE": 0.9}}, {"hop": 2, "from form": 4, "to form": 1, "moves": ["Ru goes 2.22 Å, from Al's site to Ru's site"], "saddle, eV": {"r²SCAN": 1.44, "PBEsol": 1.22, "RPBE": 1.19}}, {"hop": 3, "from form": 1, "to form": 2, "moves": ["Al goes 2.63 Å, from Al's site to Al's site"], "saddle, eV": {"r²SCAN": 1.31, "PBEsol": 1.19, "RPBE": 1.14}}, {"hop": 4, "from form": 6, "to form": 1, "moves": ["Al goes 2.42 Å, from Ru's site to Al's site"], "saddle, eV": {"r²SCAN": 1.63, "PBEsol": 1.49, "RPBE": 1.4}}, {"hop": 5, "from form": 2, "to form": 3, "moves": ["Ru goes 2.4 Å, from Ru's site to Al's site"], "saddle, eV": {"r²SCAN": 1.81, "PBEsol": 1.61, "RPBE": 1.52}, "r²SCAN Vineyard prefactor from form 1, THz": 7.1}, {"hop": 6, "from form": 7, "to form": 4, "moves": ["Al goes 2.05 Å, from Ru's site to Al's site"], "saddle, eV": {"r²SCAN": 1.88, "PBEsol": 1.6, "RPBE": 1.55}}, {"hop": 7, "from form": 8, "to form": 2, "moves": ["Al goes 2.55 Å along about ⟨001⟩, from Al's site to Al's site"], "saddle, eV": {"r²SCAN": 1.8, "PBEsol": 1.64, "RPBE": 1.52}}, {"hop": 8, "from form": 9, "to form": 7, "moves": ["Ru goes 1.64 Å"], "saddle, eV": {"r²SCAN": 2.04, "PBEsol": 1.89, "RPBE": 1.78}}, {"hop": 9, "from form": 4, "to form": 9, "moves": ["Al goes 2.92 Å, from Al's site to Al's site", "Al goes 2.49 Å, from Al's site to Ru's site"], "saddle, eV": {"r²SCAN": 2.4, "PBEsol": 2.22, "RPBE": 2.1}, "r²SCAN Vineyard prefactor from form 1, THz": 19.0}, {"hop": 10, "from form": 2, "to form": 5, "moves": ["Ru goes 2.98 Å along about ⟨001⟩, from Ru's site to Ru's site"], "saddle, eV": {"r²SCAN": 2.43, "PBEsol": 2.35, "RPBE": 2.18}, "r²SCAN Vineyard prefactor from form 1, THz": 0.54}, {"hop": 11, "from form": 5, "to form": 8, "moves": ["Al goes 2.54 Å along about ⟨001⟩, from Al's site to Al's site"], "saddle, eV": {"r²SCAN": 2.39, "PBEsol": 2.24, "RPBE": 2.07}, "r²SCAN Vineyard prefactor from form 1, THz": 6.1}], "directions": {"in the basal plane": {"the hops in one period of r²SCAN's route, each in some orientation and sense": [5, 5, 1], "limiting hop": {"r²SCAN": 5, "PBEsol": 5, "RPBE": 5}, "migration barrier, eV": {"r²SCAN": 1.81, "PBEsol": 1.61, "RPBE": 1.52, "spread": "0.29 eV, or 17% of their mean size"}, "form 1 isn't on this route, whose barrier from its own lowest form is, in eV": {"r²SCAN": 1.53, "PBEsol": 1.45, "RPBE": 1.32}, "activation energy, with its formation, eV": {"r²SCAN": 5.45, "PBEsol": 5.2, "RPBE": 4.74, "spread": "0.71 eV, or 14% of their mean size"}, "r²SCAN migration volume": 1.1, "rates": {"r²SCAN unstable mode, i THz": 2.8, "r²SCAN Vineyard prefactor from form 1, in the fixed cell, THz": 7.1, "prefactor with thermal expansion, as used, THz": 11.0, "log10 of the passages over one such saddle each way, per second, over the number of defects in the lowest form": {"100 °C": {"r²SCAN": -11.4, "PBEsol": -8.8, "RPBE": -7.5, "spread": 3.9}, "300 °C": {"r²SCAN": -2.9, "PBEsol": -1.2, "RPBE": -0.3, "spread": 2.6}, "400 °C": {"r²SCAN": -0.5, "PBEsol": 0.9, "RPBE": 1.6, "spread": 2.1}}}, "log10 of the defect's own diffusion coefficient at 300 °C, in cm²/s": {"r²SCAN": -17.9, "PBEsol": -16.3, "RPBE": -15.4}, "limiting saddle, in r²SCAN": {"moving atoms": [{"element": "Ru", "off the straight line": 0.2, "neighbours": {"Al": "1 at 2.42, 1 at 2.52, 1 at 2.56, 1 at 2.62, 1 at 2.97, 1 at 3.11", "Ru": "1 at 2.74"}, "Bader charge": -1.98, "Bader volume": 27.7}], "structure": {"elements, in order": "Al74Ru49", "positions": [[-3.0972, -9.3112, -14.1867], [-3.0707, -9.2515, -11.4946], [-6.2166, -6.1034, -14.2436], [-6.0916, -6.2071, -17.0191], [-6.1822, -6.1315, -11.5019], [-4.6409, -7.6742, -7.1896], [-4.6277, -7.6891, -9.9401], [-12.1036, -0.1003, -11.5392], [-3.0904, -6.148, -14.2819], [-3.1322, -6.043, -17.1082], [-3.0726, -6.1352, -11.5241], [-1.5018, -7.6581, -7.2063], [-1.5291, -7.6817, -9.9387], [-9.3263, -0.0414, -11.6148], [1.5268, -7.6941, -7.1441], [1.5486, -7.6939, -9.9222], [-6.1912, -0.015, -11.5074], [4.621, -7.6949, -7.1282], [4.6205, -7.6979, -9.8997], [-3.0784, -0.0053, -11.5142], [-9.1986, -3.1245, -14.3184], [-9.219, -3.1009, -17.0842], [-9.3293, -2.949, -11.4523], [-7.6799, -4.6303, -7.1359], [-7.7387, -4.5841, -9.9156], [0.0396, -12.3483, -11.4941], [-6.1814, -3.0756, -14.271], [-6.1442, -3.0751, -17.0617], [-6.1846, -3.0468, -11.4921], [-4.6369, -4.6016, -7.169], [-4.6298, -4.599, -9.9342], [-4.6311, -4.6087, -4.3998], [-3.0718, -3.0792, -14.263], [-3.0792, -3.0891, -17.0607], [-3.0756, -3.0775, -11.5149], [-1.5194, -4.6053, -7.1715], [-1.5224, -4.6003, -9.9351], [-1.5269, -4.6314, -4.3955], [1.5563, -4.5932, -7.1543], [1.5936, -4.5656, -9.9241], [1.4987, -4.6569, -4.3497], [4.6194, -4.6568, -7.1139], [4.6267, -4.646, -9.9117], [4.6126, -4.6417, -4.3571], [-7.6783, -1.597, -7.12], [-7.7868, -1.476, -9.8511], [0.0058, -9.2318, -11.5172], [-4.6154, -1.5634, -7.1376], [-4.6202, -1.5323, -9.9119], [-4.611, -1.5352, -4.3778], [-1.5347, -1.5544, -7.1396], [-1.5343, -1.5298, -9.9091], [-1.5391, -1.5435, -4.3762], [1.5217, -1.5862, -7.1207], [1.6107, -1.4882, -9.8486], [1.5172, -1.5569, -4.3632], [-7.621, 1.6068, -7.0846], [-7.7918, 1.4326, -9.8818], [0.022, -6.1366, -11.5092], [-4.6156, 1.5712, -7.1259], [-4.6292, 1.5179, -9.9124], [-4.6104, 1.5361, -4.3695], [-1.5356, 1.5665, -7.1286], [-1.5315, 1.5217, -9.9104], [-1.5367, 1.5279, -4.3698], [0.0251, -0.0078, 0.0166], [-0.0051, -0.0109, -2.7672], [0.0408, -0.0141, -11.4867], [-7.6648, 4.6095, -7.1237], [-7.7118, 4.5931, -9.909], [0.0292, -3.0501, -11.4941], [-4.6442, 4.5759, -7.1651], [-4.632, 4.5896, -9.9347], [-4.5002, 4.7314, -4.2939], [-10.7475, -1.547, -13.0107], [-3.0778, -9.2347, -8.7356], [-6.1053, -6.1944, -19.8861], [-6.1622, -6.1473, -8.6736], [-4.6219, -7.6971, -12.7859], [-10.7738, 1.5641, -12.861], [-3.077, -6.1482, -8.7093], [-1.5456, -7.6978, -12.8409], [-10.1988, -0.5954, -9.3161], [1.5319, -7.6913, -12.789], [-6.1774, -0.0061, -8.6339], [-3.0756, 0.0055, -5.6359], [-3.0825, -0.001, -8.6394], [-1.5209, -10.7989, -12.7481], [-9.2891, -3.0873, -8.6227], [-7.7262, -4.5823, -12.7263], [-7.6718, -4.6296, -15.8102], [1.5409, -10.7807, -12.7636], [-6.1814, -3.0563, -8.6672], [-4.6292, -4.619, -12.7781], [-4.6218, -4.6128, -15.769], [-3.0769, -3.0808, -5.6314], [-3.0742, -3.0764, -8.6664], [-1.5244, -4.6156, -12.7799], [-9.2547, 3.023, -8.6457], [1.5778, -4.5773, -12.7246], [-6.1846, 3.0457, -8.6696], [-3.0719, 3.1142, -5.596], [-3.0802, 3.0636, -8.6645], [-7.7191, -1.5434, -12.8004], [0.0026, -9.2308, -8.6878], [-4.6246, -1.538, -12.7661], [3.0808, -9.2278, -8.6466], [-1.5182, -1.5363, -12.7624], [-1.5384, -1.5621, -1.5011], [1.6018, -1.532, -12.7516], [1.5327, -1.5495, -1.526], [-7.7108, 1.5204, -12.7812], [0.0197, -6.1391, -8.6878], [-4.6316, 1.528, -12.762], [3.0771, -6.1485, -8.6495], [-1.5179, 1.5239, -12.7506], [-1.5308, 1.5189, -1.4987], [0.0113, -0.0038, -5.6384], [0.0204, -0.0001, -8.641], [-0.0058, -3.0944, -5.6243], [0.0263, -3.0605, -8.666], [3.0614, -3.0977, -5.6027], [3.1831, -3.0077, -8.671]]}}}, "along c": {"the hops in one period of r²SCAN's route, each in some orientation and sense": [10, 11, 7, 3, 2, 9, 8, 6, 2, 3], "limiting hop": {"r²SCAN": 10, "PBEsol": 10, "RPBE": 10}, "migration barrier, eV": {"r²SCAN": 2.43, "PBEsol": 2.35, "RPBE": 2.18, "spread": "0.25 eV, or 11% of their mean size"}, "activation energy, with its formation, eV": {"r²SCAN": 6.06, "PBEsol": 5.93, "RPBE": 5.4, "spread": "0.67 eV, or 12% of their mean size"}, "r²SCAN migration volume": 4.3, "rates": {"r²SCAN unstable mode, i THz": 3.3, "r²SCAN Vineyard prefactor from form 1, in the fixed cell, THz": 0.54, "prefactor with thermal expansion, as used, THz": 2.9, "log10 of the passages over one such saddle each way, per second, over the number of defects in the lowest form": {"100 °C": {"r²SCAN": -20.3, "PBEsol": -19.3, "RPBE": -16.9, "spread": 3.4}, "300 °C": {"r²SCAN": -8.9, "PBEsol": -8.2, "RPBE": -6.7, "spread": 2.2}, "400 °C": {"r²SCAN": -5.7, "PBEsol": -5.1, "RPBE": -3.8, "spread": 1.9}}}, "log10 of the defect's own diffusion coefficient at 300 °C, in cm²/s": {"r²SCAN": -22.6, "PBEsol": -22.0, "RPBE": -20.5}, "limiting saddle, in r²SCAN": {"moving atoms": [{"element": "Ru", "off the straight line": 0.05, "neighbours": {"Al": "4 at 2.46"}, "Bader charge": -1.47, "Bader volume": 24.7}], "structure": {"elements, in order": "Al74Ru49", "positions": [[-2.8983, -9.4099, -14.3885], [-3.1424, -9.1659, -11.6024], [-6.38, -5.9283, -14.289], [-6.1128, -6.1956, -16.9993], [-6.1022, -6.2062, -11.5986], [-4.6421, -7.6664, -7.1413], [-4.6278, -7.6805, -9.7846], [-12.2233, -0.0852, -11.6348], [-2.8664, -5.962, -14.2993], [-3.1014, -6.2041, -16.9621], [-3.1508, -6.2147, -11.6061], [-1.4883, -7.6664, -7.1432], [-1.5841, -7.6849, -9.9371], [-9.3414, -0.0974, -11.4247], [1.5062, -7.6925, -7.1396], [1.5425, -7.6929, -9.9111], [-6.1524, -0.0071, -11.5195], [4.6353, -7.6928, -7.1441], [4.6113, -7.6957, -9.9025], [-3.0849, 0.0, -11.5252], [-9.197, -3.1114, -14.2995], [-9.2711, -3.0373, -17.1133], [-9.3282, -2.9802, -11.4219], [-7.7104, -4.5979, -7.1453], [-7.6771, -4.6313, -9.9549], [0.0149, -12.3232, -11.4824], [-6.2138, -3.0476, -14.2849], [-6.1437, -3.0706, -17.0697], [-6.1392, -3.0752, -11.5059], [-4.6126, -4.611, -7.1217], [-4.6158, -4.6626, -9.9166], [-4.6036, -4.6497, -4.3401], [-3.0285, -3.0537, -14.289], [-3.0864, -3.0688, -17.0613], [-3.0971, -3.0825, -11.5123], [-1.5283, -4.6198, -7.1314], [-1.5783, -4.6535, -9.9526], [-1.5559, -4.6338, -4.3278], [1.5039, -4.631, -7.1604], [1.5678, -4.6033, -9.9356], [1.5471, -4.6179, -4.3712], [4.6673, -4.6403, -7.1468], [4.6117, -4.6175, -9.8969], [4.5976, -4.6114, -4.3737], [-7.6681, -1.5902, -7.1468], [-7.6909, -1.5347, -9.8969], [-0.0043, -9.2133, -11.5167], [-4.6155, -1.5582, -7.144], [-4.6127, -1.5341, -9.9025], [-4.6156, -1.5307, -4.3822], [-1.562, -1.5871, -7.146], [-1.5469, -1.5293, -9.9183], [-1.5332, -1.5186, -4.3693], [1.3463, -1.7492, -7.1563], [1.5884, -1.5143, -9.819], [1.599, -1.4649, -4.4631], [-7.6774, 1.5732, -7.1604], [-7.705, 1.5093, -9.9356], [0.0022, -6.1627, -11.5141], [-4.6159, 1.5708, -7.1396], [-4.6155, 1.5345, -9.911], [-4.6086, 1.5366, -4.3765], [-1.568, 1.5982, -7.1419], [-1.5451, 1.528, -9.9268], [-1.5404, 1.5236, -4.3629], [-0.0047, -0.0031, 0.0213], [0.0469, 0.0001, -2.7736], [0.034, -0.0121, -11.4832], [-7.6886, 4.6053, -7.1314], [-7.6548, 4.6552, -9.9526], [0.0181, -3.0598, -11.4708], [-4.6419, 4.5653, -7.1432], [-4.6234, 4.6611, -9.9371], [-4.5182, 4.7258, -4.2817], [-10.7547, -1.5537, -12.9654], [-3.0806, -9.2278, -8.6623], [-6.1363, -6.1721, -19.8833], [-6.1642, -6.1442, -8.6051], [-4.6445, -7.6638, -14.3291], [-10.7601, 1.5142, -12.7604], [-3.0764, -6.1513, -8.6076], [-1.5709, -7.6899, -12.827], [-9.2286, -0.0012, -8.6124], [1.533, -7.6903, -12.7828], [-6.1505, 0.0028, -8.6512], [-3.0708, 0.0021, -5.6385], [-3.0688, 0.0027, -8.6466], [-1.5324, -10.7759, -12.7368], [-9.1983, -3.1101, -8.6908], [-7.7247, -4.5837, -12.7122], [-7.7208, -4.5876, -15.8555], [1.5447, -10.7848, -12.7498], [-6.1364, -3.0939, -8.6728], [-4.6217, -4.6372, -12.8374], [-4.6184, -4.637, -15.7577], [-3.0795, -3.0906, -5.6057], [-3.0824, -3.0929, -8.6706], [-1.5238, -4.598, -12.7345], [-9.2047, 3.1113, -8.7016], [1.5544, -4.5934, -12.7303], [-6.1537, 3.0867, -8.6847], [-3.0766, 3.1078, -5.6004], [-3.0837, 3.0925, -8.6852], [-7.7235, -1.5391, -12.7434], [-0.0155, -9.2246, -8.6852], [-4.6177, -1.5449, -12.7815], [3.0744, -9.2396, -8.6466], [-1.5251, -1.5362, -12.7488], [-1.5228, -1.5333, -1.5276], [1.5627, -1.5483, -12.7605], [1.5356, -1.5393, -1.4647], [-7.715, 1.5226, -12.7303], [-0.0097, -6.1546, -8.6847], [-4.6181, 1.544, -12.7829], [3.0742, -6.1579, -8.6512], [-1.5235, 1.5323, -12.7497], [-1.5218, 1.5207, -1.5298], [0.0216, 0.006, -5.6944], [0.0212, 0.0028, -8.6147], [-0.0177, -3.0919, -5.5915], [-0.0343, -3.1037, -8.7016], [3.0743, -3.0448, -5.684], [3.0782, -3.0798, -8.6124]]}}}}, "for reference, copper's vacancy, calculated alike": {"migration barrier, eV": {"r²SCAN": 0.81, "PBEsol": 0.82, "RPBE": 0.69}, "activation energy, with its formation, eV": {"r²SCAN": 1.96, "PBEsol": 2.07, "RPBE": 1.68}}, "doubts": ["Some of these results are doubtful; see the notes after them."], "notes_on_the_results": {"doubts": ["The potential's search left paths untried or unsettled that might be lower along c.", "Among the single defects, which set the chemical potentials: The search found other magnetic states, lower by up to 0.53 eV in r²SCAN, 0.19 eV in PBEsol and 0.26 eV in RPBE. Their energies are used, but their structures weren't relaxed again. r²SCAN tends to overstate metals' magnetism."]}, "run_times": ["r²SCAN relaxation of the crystal, and its stresses in each functional, in our DFT code (5 atoms): 140 s on 16 vCPUs (AMD EPYC).", "r²SCAN relaxation in our DFT code, 11 runs (123 to 125 atoms): 15 to 147 s each on 16 vCPUs (AMD EPYC).", "r²SCAN single point, with a search for lower electronic states, in our DFT code (125 atoms): 204 s on 16 vCPUs (AMD EPYC).", "PBEsol single point, with a search for lower electronic states, in our DFT code, 21 runs (123 to 125 atoms): 13 to 25 s each on one H200.", "RPBE single point, with a search for lower electronic states, in our DFT code, 21 runs (123 to 125 atoms): 13 to 29 s each on one H200.", "r²SCAN vibrations in our DFT code, 5 runs (123 to 125 atoms): 15 to 678 s each on one H200.", "search for forms and paths on a learned potential (123 atoms): 3,837 s on 16 vCPUs (Intel Xeon).", "r²SCAN single points on proposed structures in our DFT code, 8 runs (123 atoms): 220 to 267 s each on 16 vCPUs (AMD EPYC).", "r²SCAN climbing-image elastic band in our DFT code (123 atoms): 23 s on one H100.", "r²SCAN climbing-image elastic band in our DFT code, 12 runs (123 atoms): 20 to 31 s each on one H200.", "r²SCAN relaxation in our DFT code (123 atoms): 13 s on one H200.", "r²SCAN relaxation in our DFT code (123 atoms): 9 s on one H100.", "r²SCAN single point, with a search for lower electronic states, in our DFT code, 20 runs (123 atoms): 18 to 31 s each on one H200."]}